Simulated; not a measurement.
{"film": "amorphous In–Sn–Zn oxide (In:Sn:Zn = 1:1:1)", "defect": "an oxygen vacancy", "series": "Oxygen vacancies in amorphous In–Sn–Zn oxide (In:Sn:Zn = 1:1:1), from site to site", "method": "Plane-wave PAW DFT in our DFT code, at the one k-point (¼, ¼, ¼) and at the film's own fixed lattice. r²SCAN found the structures, with the middle of a smooth cutoff at 330 eV in the searches and then at 540 eV. HSE06, DD-PBE0 and HISS are single points at those structures, at 510 eV. DD-PBE0 has 1/ε∞ = 0.256 of exact exchange, by the film's calculated ε∞, and HISS is a double range-separated hybrid. An even number of electrons was relaxed without spin, and then tested for a lower magnetic state in r²SCAN, but in the hybrids only at saddles with a narrow gap. \"HSE06, relaxed\" is no single point, but has each structure converged again in HSE06. At each charge DFT relaxed starting structures about the site, and for a full shell that stayed there a learned potential proposed more. The lowest form at the site was taken, which needn't be the lowest in the cell. Where hops were searched, it then settled, step by step, into any lower minimum that it reaches with its electrons kept, either over less than 0.2 eV or, if that minimum is no hop away, by a way no higher than its lowest hop. Values are for the settled form unless they say otherwise. A vacancy lies at that O site of the perfect film which is left over when all O are matched to those by the least movement, so it can move while trapped electrons stay on some of the same metals. An ionised one often settles at another site, and its main level then includes that move. Annealing, which wasn't done, would let an ionised one find lower sites and the glass close up further about it, and so raise its levels. Where no other start held two electrons, some moved metals or an O by 1 to 3 Å to make room for them, and how fast such a form arises is unknown. A hop moves an O or H by over 1.5 Å to another site, or changes what an H is bonded to. It keeps any trapped electrons at every minimum and saddle on its way, and in r²SCAN has a barrier back of at least 0.15 eV. Its barrier is r²SCAN's highest saddle over the start, with no zero-point energy or correction for images. Where it has several, those within 0.1 eV of that one were tested too, and some lower ones, as where its prefactor is large. Its rate adds the waiting time over any of them that lengthens the wait by a quarter or more in some method. An untested one may still be the slowest. A rate is along that one way, and counts no time in any minimum but the start. A hop's end may fall further. A single hop may be undone, so these aren't the activation energies of diffusion. Climbing-image nudged elastic bands (NEBs) ran towards the likeliest neighbouring minima. A saddle was sought at each hump, and any that converged was relaxed down both sides, until saddles, or NEBs with no hump, joined the two ends, or a few rounds had run. The lowest hops found are given, with each sort of end in turn. Rates are from harmonic transition-state theory with quantum modes and no thermal expansion, times Skodje and Truhlar's tunnelling factor for a parabolic barrier. A prefactor is one saddle's rate divided by exp(−barrier/kT), so it includes the zero-point energy, which the barrier leaves out. Every method's rate has r²SCAN's prefactor, in which any other mode within 15 cm⁻¹ of zero counts as 15. The modes are the whole cell's, at the lower cutoff. Structures and charges are r²SCAN's. A metal counts as bonded to O and to H within 2.65 and 2.45 Å for In, 2.6 and 2.35 Å for Sn and 2.5 and 2.25 Å for Zn. A bond to O is broken or made if it passes that by 0.15 Å on both sides. Coordinates are in Å from the O, the vacant site, the H or the middle of two H.", "film's_making": "The film is modelled by 6 cubic and periodic cells of 150 atoms, with no surface and no hydrogen of their own. They're fully oxidised (In at +3, Sn at +4, Zn at +2), so no cation dopes them, and they have no carriers. A learned potential cooled each from a melt, at 30 K/ps from 1,900 to 700 K, at no pressure. Its cations began mixed at random, and cells so small can't show whether they would separate. 1 more of this film's cells was dropped for beginning to crystallise. r²SCAN relaxed the cells to zero pressure, though a cube keeps a shear stress, mostly of 1 to 2 GPa, and aged them: it put a vacancy (neutral, and +2) or a proton at each O, or a hydride beside each metal atom, relaxed, undid that and relaxed again, and kept forms that were over 0.04 eV lower with no O–O or metal–metal bond. A wider search can still find lower ones. A sputtered or ALD film isn't made so, and its structure may differ.", "known_errors": "A random sample of defects was repeated, across some tens of amorphous oxides of In or Sn with various other cations. At the same structures, 55 r²SCAN barriers differed in VASP by 0.04 eV (root mean square; 5% of their mean). Against the RPA at the same structures, 227 barriers differed by 14% of their mean in r²SCAN, 8% in HSE06, 7% in DD-PBE0 and 18% in HISS (root mean squares). On average r²SCAN's were 7% lower, and HISS's 7% higher. The following tests are of the same methods in amorphous In–Ga–Zn oxides, and not in this film. At 34 sites r²SCAN's search was repeated with twice the effort and another seed. Of their 50 lowest barriers, 37 stayed within 0.05 eV. The rest moved by a median of 24%, and three several-fold, mostly as the defect began in another form. At the full cutoff and with opposite finite differences, 12 hops' r²SCAN prefactors moved by 0.08 of a decade (root mean square; 20%), but the harmonic approximation itself wasn't tested. Converged again in cells eight times as large, in r²SCAN at the lower cutoff, 61 barriers moved by 0.10 eV (root mean square; 12% of their mean), and most where the defect rearranges the film widely. Nine more had saddles whose filled level lay over r²SCAN's conduction edge or within 0.3 eV of it, and at least four of those ionised. Even with their electrons kept at the defect, the nine fell by 25% on average (17% in HSE06 at those structures), and two by over 75%. ", "lab_check": "Nothing that this method gives for defects in this film has been checked against measurements. Against six measured amorphous oxides with Sn or Mg, HSE06's gaps were on average 31% too narrow, and HISS's and DD-PBE0's 12 and 15% off (root mean squares). What follows is of the same method in oxides of In, Ga and Zn alone. We found no measured barrier or rate that is known to be this defect's, so these values are unchecked. Models of films' anneals and transistors' drift that were built on like calculations have missed their tests against measurements.", "cell": {"atoms": "In20 Sn20 Zn20 O90", "side_Å": 12.47, "film's_density_g/cm³": 6.49}, "site": "cell 5, site 149 (InSn2), an O that was chosen at random, apart from its cell's others", "charges": [{"charge": "+2", "start": {"vacant_O_site_in_the_perfect_film": {"its_metals_(and_how_many_O_each_has)": "Sn at 1.97 Å (5 O), Sn at 2.09 Å (6 O), In at 2.37 Å (6 O)", "Bader_charge_e": -1.29, "electron's_potential_energy_over_the_mean_at_O_eV": -0.27}}, "search": "12 relaxations at neighbouring places, 28 NEBs and 35 saddles", "hops": [{"hop": "the vacancy moves", "saddles_on_the_way": 2, "at_the_highest": "a rearrangement on the way", "film's_change": {"furthest_move": "O by 3.01 Å", "move_over_0.5_Å": "7 O, 2 In and 1 Sn", "bonds_broken": "5 In–O, 2 Sn–O and 4 Zn–O", "bonds_made": "4 In–O, 1 Sn–O and 3 Zn–O"}, "saddle": {"its_unstable_mode_moves_most": "O", "moving_O's_metals": "In at 2.08 Å (5 O), Sn at 2.09 Å (6 O), Zn at 2.35 Å (6 O)", "atoms_within_3.5_Å_of_the_moving_O_xyz": "O 0.00 0.00 0.00; In -1.77 -0.33 1.05; Sn 0.91 1.49 -1.15; Zn 2.23 -0.71 0.19; O 1.77 -0.36 -1.85; O -0.40 -1.12 2.59; Zn 1.01 0.26 2.68; In 0.74 -2.25 -1.64; O 2.47 1.47 0.18; O -2.70 0.52 -0.86; O 1.35 -2.53 0.46; O -0.43 2.86 -0.36; O -0.28 1.53 -2.81; In -1.63 -0.05 -2.81", "imaginary_wavenumber_cm⁻¹": 69}, "end": {"metals_about_the_emptied_site": "InSn2Zn"}, "end_over_the_start_eV": {"r²SCAN": -1.21, "HSE06": -1.42, "DD-PBE0": -1.43, "HISS": -1.64, "HSE06, relaxed": -1.42}, "barrier_eV": {"r²SCAN": 0.26, "HSE06": 0.19, "DD-PBE0": 0.19, "HISS": 0.18, "HSE06, relaxed": 0.19}, "barrier's_range_across_methods": {"eV": 0.07, "percent_of_their_mean": 37}, "zero-point_change_eV": -0.01, "other_saddles_that_slow_it": [{"over_r²SCAN's_highest_eV": {"r²SCAN": -0.04, "HSE06": -0.09, "DD-PBE0": -0.09, "HISS": -0.15}, "imaginary_wavenumber_cm⁻¹": 129, "zero-point_change_eV": 0.0, "prefactor_THz": {"100 °C": 2.6, "250 °C": 2.7, "400 °C": 2.8}}], "rates": {"100 °C": {"prefactor_THz": 7.5, "log10_of_the_rate_per_second": {"r²SCAN": 9.1, "HSE06": 10.3, "DD-PBE0": 10.2, "HISS": 10.4, "HSE06, relaxed": 10.3}, "range_in_decades": 1.3}, "250 °C": {"prefactor_THz": 7.4, "log10_of_the_rate_per_second": {"r²SCAN": 10.0, "HSE06": 10.9, "DD-PBE0": 10.9, "HISS": 11.1, "HSE06, relaxed": 10.9}, "range_in_decades": 1.0}, "400 °C": {"prefactor_THz": 7.3, "log10_of_the_rate_per_second": {"r²SCAN": 10.6, "HSE06": 11.2, "DD-PBE0": 11.2, "HISS": 11.4, "HSE06, relaxed": 11.3}, "range_in_decades": 0.9}}, "notes": ["Its rates count the other saddle given too, while the barrier and the prefactor beside them are those of r²SCAN's highest alone. A height over it is from single points at both saddles, as the search left them, with spin tested only at a narrow gap. Relaxed HSE06 takes HSE06's."]}, {"hop": "the vacancy moves", "saddles_on_the_way": 2, "film's_change": {"furthest_move": "O by 1.83 Å", "move_over_0.5_Å": "7 O, 1 Sn and 1 Zn", "bonds_broken": "3 In–O, 1 Sn–O and 3 Zn–O", "bonds_made": "1 In–O, 2 Sn–O and 2 Zn–O"}, "saddle": {"its_unstable_mode_moves_most": "O", "moving_O's_metals": "Sn at 2.01 Å (5 O), Sn at 2.09 Å (6 O), Sn at 2.46 Å (5 O), Zn at 2.50 Å (4 O)", "atoms_within_3.5_Å_of_the_moving_O_xyz": "O 0.00 0.00 0.00; Sn 1.09 1.44 -0.86; Sn 0.75 -0.62 1.85; O -1.35 -0.58 1.91; Sn -2.13 0.93 0.82; Zn 1.25 -1.46 -1.59; O 1.94 1.50 0.99; O -0.40 1.60 -2.23; O 2.17 0.15 -1.84; O -3.07 -0.35 -0.27; O 2.67 -1.23 1.40; In -2.54 -2.25 0.83; O 1.61 -3.06 -0.53", "imaginary_wavenumber_cm⁻¹": 125}, "end": {"metals_about_the_emptied_site": "Sn2Zn"}, "end_over_the_start_eV": {"r²SCAN": 0.14, "HSE06": -0.07, "DD-PBE0": -0.08, "HISS": -0.31, "HSE06, relaxed": -0.06}, "barrier_eV": {"r²SCAN": 0.31, "HSE06": 0.24, "DD-PBE0": 0.24, "HISS": 0.25, "HSE06, relaxed": 0.23}, "barrier's_range_across_methods": {"eV": 0.08, "percent_of_their_mean": 32}, "zero-point_change_eV": -0.01, "other_saddles_that_slow_it": [{"over_r²SCAN's_highest_eV": {"r²SCAN": -0.05, "HSE06": -0.05, "DD-PBE0": -0.05, "HISS": -0.07}, "imaginary_wavenumber_cm⁻¹": 69, "zero-point_change_eV": -0.01, "prefactor_THz": {"100 °C": 7.5, "250 °C": 7.4, "400 °C": 7.3}}], "rates": {"100 °C": {"prefactor_THz": 5.1, "log10_of_the_rate_per_second": {"r²SCAN": 8.5, "HSE06": 9.4, "DD-PBE0": 9.4, "HISS": 9.3, "HSE06, relaxed": 9.6}, "range_in_decades": 1.1}, "250 °C": {"prefactor_THz": 5.1, "log10_of_the_rate_per_second": {"r²SCAN": 9.7, "HSE06": 10.3, "DD-PBE0": 10.3, "HISS": 10.2, "HSE06, relaxed": 10.4}, "range_in_decades": 0.8}, "400 °C": {"prefactor_THz": 5.1, "log10_of_the_rate_per_second": {"r²SCAN": 10.3, "HSE06": 10.8, "DD-PBE0": 10.8, "HISS": 10.7, "HSE06, relaxed": 10.9}, "range_in_decades": 0.6}}, "notes": ["Its rates count the other saddle given too, while the barrier and the prefactor beside them are those of r²SCAN's highest alone. A height over it is from single points at both saddles, as the search left them, with spin tested only at a narrow gap. Relaxed HSE06 takes HSE06's."]}, {"hop": "the vacancy moves", "saddles_on_the_way": 2, "film's_change": {"furthest_move": "O by 1.80 Å", "move_over_0.5_Å": "4 O and 1 Sn", "bonds_broken": "3 In–O, 1 Sn–O and 3 Zn–O", "bonds_made": "1 In–O, 2 Sn–O and 2 Zn–O"}, "saddle": {"its_unstable_mode_moves_most": "O", "moving_O's_metals": "Sn at 1.90 Å (4 O), In at 2.23 Å (6 O)", "atoms_within_3.5_Å_of_the_moving_O_xyz": "O 0.00 0.00 0.00; Sn -0.58 -1.71 0.59; In 1.06 1.90 -0.50; O -0.55 2.57 0.83; In -2.18 1.08 1.34; O 0.13 1.52 -2.41; O 2.21 1.47 1.32; O -2.13 -1.16 1.73; O 1.10 -1.16 -2.63; Sn 2.51 -1.34 -1.20; Zn -1.54 0.48 -2.75; O 2.77 0.65 -1.54; O -1.45 -2.92 -0.65; In 0.72 2.01 2.69; O -1.05 1.11 3.08", "imaginary_wavenumber_cm⁻¹": 141}, "end": {"metals_about_the_emptied_site": "In2SnZn"}, "end_over_the_start_eV": {"r²SCAN": -0.22, "HSE06": -0.33, "DD-PBE0": -0.34, "HISS": -0.43, "HSE06, relaxed": -0.32}, "barrier_eV": {"r²SCAN": 0.35, "HSE06": 0.29, "DD-PBE0": 0.29, "HISS": 0.28, "HSE06, relaxed": 0.31}, "barrier's_range_across_methods": {"eV": 0.07, "percent_of_their_mean": 23}, "zero-point_change_eV": 0.0, "rates": {"100 °C": {"prefactor_THz": 4.4, "log10_of_the_rate_per_second": {"r²SCAN": 7.9, "HSE06": 8.7, "DD-PBE0": 8.7, "HISS": 8.8, "HSE06, relaxed": 8.4}, "range_in_decades": 0.9}, "250 °C": {"prefactor_THz": 4.5, "log10_of_the_rate_per_second": {"r²SCAN": 9.3, "HSE06": 9.8, "DD-PBE0": 9.9, "HISS": 9.9, "HSE06, relaxed": 9.6}, "range_in_decades": 0.7}, "400 °C": {"prefactor_THz": 4.6, "log10_of_the_rate_per_second": {"r²SCAN": 10.0, "HSE06": 10.5, "DD-PBE0": 10.5, "HISS": 10.5, "HSE06, relaxed": 10.3}, "range_in_decades": 0.5}}}]}, {"charge": "0", "start": {"vacant_O_site_in_the_perfect_film": {"its_metals_(and_how_many_O_each_has)": "Sn at 1.97 Å (5 O), Sn at 2.09 Å (6 O), In at 2.37 Å (6 O)", "Bader_charge_e": -1.29, "electron's_potential_energy_over_the_mean_at_O_eV": -0.27}, "trapped_electrons": {"of_the_highest_filled_level": "Sn with 4 O has 27% (and gains 1.00 e), Sn with 5 O has 4% (and gains 0.17 e)", "closest_of_those_metals": "Sn–Sn at 3.28 Å, against 3.45 in the perfect film"}}, "search": "13 relaxations at neighbouring places, 16 NEBs and 15 saddles", "ionising": "It can give electrons to the conduction band. In r²SCAN the lowest such way found has its top 1.34 eV over the start. That is only an upper bound, and has no rate, since the band lies well over its true edge at this k-point. That way is lower than any hop that was found at this charge, so in r²SCAN it would probably ionise first.", "hops": [{"hop": "the vacancy moves", "saddles_on_the_way": 1, "film's_change": {"furthest_move": "O by 2.40 Å", "move_over_0.5_Å": "2 O and 1 Sn", "bonds_broken": "1 In–O and 2 Sn–O", "bonds_made": "2 Sn–O"}, "saddle": {"its_unstable_mode_moves_most": "O", "moving_O's_metals": "In at 2.22 Å (4 O), Sn at 2.28 Å (4 O), In at 2.30 Å (5 O)", "atoms_within_3.5_Å_of_the_moving_O_xyz": "O 0.00 0.00 0.00; In -0.28 1.63 -1.47; Sn 2.21 0.26 0.50; In -0.63 1.47 1.66; Sn -1.83 -1.82 -0.46; O -1.79 2.20 -0.10; O 2.27 -1.71 -0.22; O 1.65 0.13 -2.49; Sn 1.39 -1.85 -2.10; O -2.44 0.72 2.12; O -3.04 -0.38 -1.40", "imaginary_wavenumber_cm⁻¹": 294}, "end": {"trapped_electrons": {"in_a_bond_or_lone_pair_whose_level_is_mixed_with_r²SCAN's_highest_valence_state,_or_lies_under_it": "Sn with 3 O (and gains 0.95 e)"}, "metals_about_the_emptied_site": "In2Sn"}, "end_over_the_start_eV": {"r²SCAN": 0.51, "HSE06": 0.51, "DD-PBE0": 0.52, "HISS": 0.59, "HSE06, relaxed": 0.49}, "barrier_eV": {"r²SCAN": 1.94, "HSE06": 2.2, "DD-PBE0": 2.27, "HISS": 2.78, "HSE06, relaxed": 2.2}, "barrier's_range_across_methods": {"eV": 0.84, "percent_of_their_mean": 37}, "zero-point_change_eV": -0.1, "rates": {"100 °C": {"prefactor_THz": 6300.0, "log10_of_the_rate_per_second": {"r²SCAN": -10.4, "HSE06": -14.0, "DD-PBE0": -14.8, "HISS": -21.8, "HSE06, relaxed": -13.9}, "range_in_decades": 11.3}, "250 °C": {"prefactor_THz": 4400.0, "log10_of_the_rate_per_second": {"r²SCAN": -3.1, "HSE06": -5.6, "DD-PBE0": -6.2, "HISS": -11.2, "HSE06, relaxed": -5.5}, "range_in_decades": 8.1}, "400 °C": {"prefactor_THz": 3700.0, "log10_of_the_rate_per_second": {"r²SCAN": 1.0, "HSE06": -0.9, "DD-PBE0": -1.4, "HISS": -5.3, "HSE06, relaxed": -0.9}, "range_in_decades": 6.3}}, "notes": ["At the saddle, in HISS, two electrons are unpaired, though the structure was found without spin.", "Its prefactor is unusually large, as the modes are much softer at the saddle. The harmonic rate may be too high."]}], "notes": ["The search went on past any minimum in which its electrons stayed on the same two metals, or in the same lone pair of a Sn, Sb or Ge, and counted that as its own site."]}], "note_on_the_runs": "A run of rough relaxations has up to four, with the time of all and the steps of the longest.", "run_times": ["rough r²SCAN relaxations of a search, in our DFT code, 7 runs (149 atoms): 244 to 794 s each on 4 vCPUs (AMD EPYC, Intel Xeon).", "rough r²SCAN bands, with their saddles and descents, in our DFT code, 44 runs (149 atoms): 284 to 6,558 s each on 4 vCPUs (AMD EPYC, Intel Xeon).", "r²SCAN saddle search and single point, in our DFT code, 5 runs (149 atoms): 291 to 447 s each on 8 vCPUs (AMD EPYC, Intel Xeon).", "single points in HSE06, DD-PBE0, HISS, with the search for lower states, in our DFT code, 8 runs (149 atoms): 35 to 202 s each on one H100.", "HSE06 saddle search and single point, in our DFT code, 4 runs (149 atoms): 29 to 48 s each on one H100.", "r²SCAN relaxation and single point, in our DFT code, 4 runs (149 atoms): 179 to 340 s each on 8 vCPUs (AMD EPYC, Intel Xeon).", "HSE06 relaxation and single point, in our DFT code, 4 runs (149 atoms): 22 to 26 s each on one H100.", "the whole cell's rough r²SCAN force constants, by finite differences, in our DFT code, 7 runs (149 atoms): 144 to 168 s each on one H100.", "single points in r²SCAN, HSE06, DD-PBE0, HISS, with the search for lower states, in our DFT code, 4 runs (149 atoms): 38 to 52 s each on one H100."]}